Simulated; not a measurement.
{"property": "segregation of a dopant, solute or vacancy to a planar fault", "host": "W", "host_structure": "bcc", "fault": "coherent twin boundary on (1 1 2)", "guest": "Pt on a site of W", "series": ["Guests on sites of W at the coherent twin boundary on (1 1 2) in bcc W"], "definition": "A segregation energy is that of the cell with the guest at a site, less that with it at the reference, 9.1 Å from the fault's middle. A negative one means that the fault binds the guest. The crystal is mirrored across the boundary.", "method": "r²SCAN, with plane waves and PAW, in a fixed periodic cell of 168 sites, in which the faults lie 18 Å apart and the guest 9.0 Å from its images. The learned potential PET-MAD, which knows no charge, relaxed 15 starts, with the guest or its neighbours pushed off each site. r²SCAN relaxed every atom, from each ideal site, keeping each start's symmetry, with each grain's centre held sideways, and also the joint centre of the two twin planes. The plane waves faded out smoothly about a cutoff of 570 eV, with Gaussian smearing of 0.2 eV, and energies are taken to zero width. It was relaxed on 4×4×1 k-points, and its energy is on 7×7×2. The DFT code's search for lower electronic states ran on each final structure, on the coarser mesh, and included magnetic ones. PBEsol and RPBE repeated the main sites as single points on r²SCAN's structures, at 330 and 330 eV. The structures were scaled by 0.995 for PBEsol and 1.009 for RPBE, which brings the pure host to that functional's own volume. There is no spin–orbit coupling, and no vibration or temperature. Neighbours are listed out to 3.35 Å, or to 1.22 times the nearest one's distance if that is more.", "known_errors": "These segregation energies haven't been checked against measurements. Wider or longer cells, or denser k-meshes, moved the energies of ten substitutional solutes in nonmagnetic elemental metals by 0.005 eV (5%) on average, and at most by 0.02. Larger cells weren't tried in compounds. A search with three times the starts and no symmetry changed one of 13 cases drawn at random, none of them an interstitial, by over 0.01 eV. That was Ni in TiN, by 0.06, which can leave its site in several directions. A metal's expansion is an estimate, corrected by the finer mesh's stress and a guessed stiffness, and can differ by 0.05 Å from its relaxed structure's.", "segregation_energy_on_the_site_nearest_the_fault's_middle_eV": {"r2SCAN": -0.673, "PBEsol": -0.629, "RPBE": -0.602}, "agreement": "The methods agree on the sign. They span 0.071, or 11% of their mean size.", "lowest_site_near_the_fault": {"height_ang": -1.37, "segregation_energy_eV": {"r2SCAN": -0.866, "PBEsol": -0.817, "RPBE": -0.792}}, "sites": [{"height_ang": 0.0, "segregation_energy_eV": {"r2SCAN": -0.673, "PBEsol": -0.629, "RPBE": -0.602}, "r2SCAN": {"without_the_guest": {"neighbours_ang": "2 W at 2.744, 6 W at 2.787, 4 W at 3.190, 2 W at 3.215", "bader_charge_e": 0.02}, "neighbours_ang": "3 W at 2.769, 4 W at 2.815, 1 W at 2.868, 4 W at 3.120, 2 W at 3.244", "move_off_the_site_ang": 0.07, "bader_charge_e": -1.27, "segregation_on_the_coarser_mesh_eV": -0.681}}, {"height_ang": -1.37, "segregation_energy_eV": {"r2SCAN": -0.866, "PBEsol": -0.817, "RPBE": -0.792}, "r2SCAN": {"without_the_guest": {"neighbours_ang": "1 W at 2.721, 2 W at 2.729, 3 W at 2.743, 2 W at 2.788, 1 W at 3.154, 2 W at 3.161, 2 W at 3.190", "bader_charge_e": -0.02}, "neighbours_ang": "1 W at 2.709, 2 W at 2.731, 2 W at 2.756, 1 W at 2.825, 2 W at 2.854, 1 W at 3.066, 2 W at 3.122, 2 W at 3.136", "move_off_the_site_ang": 0.07, "bader_charge_e": -1.29, "segregation_on_the_coarser_mesh_eV": -0.875}}, {"height_ang": -2.63, "segregation_energy_eV": {"r2SCAN": -0.232}, "r2SCAN": {"without_the_guest": {"neighbours_ang": "2 W at 2.729, 3 W at 2.743, 2 W at 2.752, 1 W at 2.785, 4 W at 3.163, 1 W at 3.172, 1 W at 3.215", "bader_charge_e": 0.0}, "neighbours_ang": "1 W at 2.729, 4 W at 2.777, 1 W at 2.793, 1 W at 2.808, 1 W at 2.838, 2 W at 3.067, 1 W at 3.115, 2 W at 3.172, 1 W at 3.235", "move_off_the_site_ang": 0.07, "bader_charge_e": -1.28, "segregation_on_the_coarser_mesh_eV": -0.246}}, {"height_ang": -7.81, "segregation_energy_eV": {"r2SCAN": 0.016}, "r2SCAN": {"without_the_guest": {"neighbours_ang": "7 W at 2.745, 1 W at 2.749, 6 W at 3.170", "bader_charge_e": 0.0}, "neighbours_ang": "7 W at 2.783, 1 W at 2.790, 6 W at 3.130", "move_off_the_site_ang": 0.0, "bader_charge_e": -1.28, "segregation_on_the_coarser_mesh_eV": 0.021}}, {"height_ang": -9.11, "role": "the reference", "stands_at_eV": 0.0, "r2SCAN": {"without_the_guest": {"neighbours_ang": "8 W at 2.745, 6 W at 3.169", "bader_charge_e": 0.0}, "neighbours_ang": "8 W at 2.784, 6 W at 3.129", "move_off_the_site_ang": 0.0, "bader_charge_e": -1.28}}], "relaxation_volume_at_the_reference_from_the_cell's_pressure_r2SCAN_ang3": -0.3, "clean_fault_r2SCAN": {"energy_mJ_per_m2": 827, "expansion_along_the_normal_ang": 0.09, "volume_for_each_site_ang3": 16.0}, "perfect_crystal_r2SCAN": {"space_group": "Im-3m (229)", "unstrained_cell_to_which_the_indices_refer": {"a_ang": 3.169, "b_ang": 3.169, "c_ang": 3.169, "alpha": 90.0, "beta": 90.0, "gamma": 90.0}, "bulk_modulus_at_fixed_shape_and_sites_GPa": 319}, "structures_r2SCAN": {"about": "The atoms are those nearest the guest, in Å from it, with z along the fault's normal.", "cell_ang": [[0.0, -8.963, 0.0], [8.233, 4.482, 0.0], [0.0, 0.0, 36.425]], "at_a_height_of_0.0_ang": ["Pt 0.000 0.000 0.000", "W -2.767 0.000 0.000", "W -0.813 0.000 -2.648", "W -0.813 0.000 2.648", "W 1.025 -2.242 -1.359", "W 1.025 -2.242 1.359", "W 1.025 2.242 -1.359", "W 1.025 2.242 1.359", "W 2.868 0.000 0.000", "W -1.719 2.226 -1.351", "W -1.719 2.226 1.351", "W -1.719 -2.226 -1.351", "W -1.719 -2.226 1.351", "W 1.911 0.000 -2.621", "W 1.911 0.000 2.621", "W -3.567 0.000 -2.624", "W -3.567 0.000 2.624", "W 0.093 4.482 0.000", "W 0.097 -2.238 -3.933", "W 0.097 -2.238 3.933", "W 0.097 2.238 -3.933", "W 0.097 2.238 3.933", "W 3.754 -2.236 -1.374", "W 3.754 -2.236 1.374", "W 3.754 2.236 -1.374", "W 3.754 2.236 1.374"], "at_the_reference": ["Pt 0.000 0.000 0.000", "W -0.930 2.272 1.311", "W 0.930 2.272 -1.311", "W -0.930 -2.272 1.311", "W 0.930 -2.272 -1.311", "W 2.784 0.000 0.000", "W -2.784 0.000 0.000", "W -0.926 0.000 -2.627", "W 0.926 0.000 2.627", "W -1.806 2.213 -1.277", "W 1.806 2.213 1.277", "W -1.806 -2.213 -1.277", "W 1.806 -2.213 1.277", "W -1.805 0.000 2.556", "W 1.805 0.000 -2.556", "W -3.657 -2.239 1.295", "W 3.657 2.239 -1.295", "W -3.657 2.239 1.295", "W 3.657 -2.239 -1.295", "W 3.660 0.000 2.588", "W 0.000 -4.482 0.000", "W -3.660 0.000 -2.588", "W 0.006 2.240 3.886", "W -0.006 2.240 -3.886", "W 0.006 -2.240 3.886", "W -0.006 -2.240 -3.886"]}, "run_times": ["r²SCAN relaxation of the perfect crystal, in the DFT code (1 atoms): 11 s on 8 vCPUs (AMD EPYC).", "a search of a boundary's structures on the learned potential PET-MAD (28 atoms): 39 s on 16 vCPUs (Intel Xeon).", "r²SCAN relaxation of a fault, with single points of it and of the perfect crystal, in the DFT code (28 atoms): 978 s on 16 vCPUs (AMD EPYC).", "a search of a guest's sites and forms on the learned potential PET-MAD (168 atoms): 42 s on 16 vCPUs (Intel Xeon).", "r²SCAN runs of the wide cell without a guest, in the DFT code, 2 runs (168 atoms): 419 to 742 s each on 16 vCPUs (AMD EPYC, AMD EPYC 9755).", "r²SCAN relaxation and single point of a guest at one site, in the DFT code, 5 runs (168 atoms): 1,933 to 6,878 s each on 32 vCPUs (AMD EPYC, AMD EPYC 9755, Intel Xeon).", "PBEsol search for the perfect crystal's volume, in the DFT code (1 atoms): 5 s on 8 vCPUs (AMD EPYC).", "PBEsol single points on r²SCAN's structures, in the DFT code, 3 runs (168 atoms): 1,459 to 4,816 s each on 16 vCPUs (Intel Xeon).", "RPBE search for the perfect crystal's volume, in the DFT code (1 atoms): 5 s on 8 vCPUs (AMD EPYC).", "RPBE single points on r²SCAN's structures, in the DFT code, 3 runs (168 atoms): 1,279 to 2,533 s each on 16 vCPUs (Intel Xeon)."]}